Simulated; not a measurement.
{"subject": "Segregation of B to the (11-22)[1-100] symmetric tilt boundary of Ru (hcp)", "series": ["Guests at the (11-22)[1-100] symmetric tilt boundary of Ru (hcp), in which the guest changes", "B at the grain boundaries of Ru (hcp), in which the boundary changes", "B at the (11-22)[1-100] symmetric tilt boundary of hcp metals, in which the host changes"], "method": "Plane-wave PAW r²SCAN in our DFT code, at a cutoff of 450 eV, with no spin–orbit coupling, zero-point energy or entropy. The periodic cell has 176 sites and one guest for every 0.95 nm² of the boundary, 10.1 Å from its images. Its size is fixed, and its second boundary, whose atoms are held, is 12.7 Å away. The learned potential PET-MAD proposed forms at the boundary from 46 starts. r²SCAN relaxed 3 of those forms, mostly the likeliest to be lowest. The perfect crystal, in a cell of 96 sites, was searched likewise. The starts had the guest both on sites and in holes, and an atom that it replaces goes to the perfect crystal. A guest beside a vacancy wasn't tried, and a large one may lie lower there. Relaxations ran to 0.015 eV/Å, looser than the program's default, on 4 k-points with a Gaussian smearing of 0.25 eV. Each energy is a single point on 25 k-points, at a smearing of 0.15 eV, with a search for lower electronic states, extrapolated to no smearing. In those the program solves a few k-points and interpolates to the rest, which isn't its default, and the search's trials take a coarser mesh. The other cells' meshes are about as dense. The other methods are such single points on r²SCAN's lowest structures, scaled to their own volume of Ru: PBEsol (360 eV, lengths × 0.9954) and RPBE (360 eV, lengths × 1.0116). Neighbours are an element's atoms up to 1.25 times as far as its nearest. A segregation energy is a form's energy less that of the guest's lowest form in the perfect crystal, so a negative one means that the boundary binds it. Whether the guest would dissolve or precipitate isn't tested.", "known_errors": "In our tests on 14 cases in metals, twice the area moved the lowest segregation energy by 0.04 eV on average (6% of the mean size, and at most 0.20 eV), and the change in the work of separation by 0.05 eV on average (5% of the mean size, and at most 0.39 eV). Harder searches on other potentials found a form over 0.05 eV lower, in the bulk or at the boundary, in none of 40 random cases, and on the faces in 1 of 40.", "lab_check": "This sort missed its lab check, of segregation energies in metals. Differences between guests' enthalpies in one metal were off by 0.43 eV, or 139% of their measured size. The median of three of our higher-energy boundaries stood for a polycrystal. Ours is the lowest site's energy at 0 K, while a measurement is made hot, and averages over many sites.", "clean_boundary": {"method": "r²SCAN", "crystal": "hcp", "disorientation_deg": 64.8, "energy_J_m2": 0.768, "excess_volume_A": 0.13, "work_of_separation_J_m2": 6.07, "roomiest_hole_radius_A": 2.03, "roomiest_hole_radius_in_the_bulk_A": 1.89, "repeat_in_coincidence_cells": 1, "found_by": "A search of 2,347 trials on interatomic potentials, ranked by the learned PET-MAD, varied the grains' slide, the boundary's number of atoms and its repeat, at the crystal's composition. r²SCAN relaxed the lowest candidates, and this is the lowest of those that ended soundly, or the simplest that ties with it."}, "in_the_perfect_crystal": [{"form": "interstitial", "r²SCAN": {"nearest_site_of_the_clean_cell_A": 1.89, "guest_to_neighbours_A": {"Ru": [2.02, 2.02, 2.02, 2.02, 2.02, 2.02]}, "guest_Voronoi_volume_A3": 8.2, "largest_move_of_the_host_A": 0.13, "guest_Bader_charge_e": -0.12}}, {"form": "in place of Ru", "r²SCAN": {"site_without_the_guest": {"neighbours": "12 Ru at a mean 2.67 Å", "Voronoi_volume_A3": 13.5}, "guest_off_that_site_A": 0.63, "guest_to_neighbours_A": {"Ru": [2.19, 2.19, 2.45, 2.46, 2.48, 2.48]}, "guest_Voronoi_volume_A3": 12.8, "largest_move_of_the_host_A": 0.06, "guest_Bader_charge_e": -0.16, "above_the_lowest_eV": 1.07}}], "at_the_boundary": [{"form": "interstitial, on the plane", "such_places_per_nm2": 8.46, "r²SCAN": {"nearest_site_of_the_clean_cell_A": 2.01, "guest_to_neighbours_A": {"Ru": [2.09, 2.11, 2.11, 2.11, 2.12, 2.12, 2.59, 2.59]}, "guest_Voronoi_volume_A3": 8.9, "largest_move_of_the_host_A": 0.1, "guest_Bader_charge_e": -0.12, "segregation_energy_eV": -1.52}}, {"form": "interstitial, 1.7 Å from the plane", "such_places_per_nm2": 16.92, "r²SCAN": {"nearest_site_of_the_clean_cell_A": 1.85, "guest_to_neighbours_A": {"Ru": [2.01, 2.01, 2.02, 2.03, 2.04, 2.06]}, "guest_Voronoi_volume_A3": 8.3, "largest_move_of_the_host_A": 0.16, "guest_Bader_charge_e": -0.12, "segregation_energy_eV": -0.17}}, {"form": "in place of Ru, 1.2 Å from the plane", "such_places_per_nm2": 16.92, "r²SCAN": {"site_without_the_guest": {"neighbours": "11 Ru at a mean 2.66 Å", "Voronoi_volume_A3": 13.8}, "guest_off_that_site_A": 0.56, "guest_to_neighbours_A": {"Ru": [2.18, 2.3, 2.32, 2.47, 2.48, 2.49, 2.5]}, "guest_Voronoi_volume_A3": 12.4, "largest_move_of_the_host_A": 0.33, "guest_Bader_charge_e": -0.21, "segregation_energy_eV": 0.43}}], "lowest_form": {"segregation_energy_eV": {"r²SCAN": -1.52, "PBEsol": -1.62, "RPBE": -1.41}, "agreement": "The methods agree on the sign. In r²SCAN, PBEsol and RPBE the boundary binds the guest. They span 0.21 eV, or 13% of the largest.", "second_code": "On the same structures and the relaxations' k-points, VASP's r²SCAN differs from our DFT code's by +0.000 eV, or 0.0% of the value."}, "cohesion": {"method": "The cell is parted at the weakest cut that was found for the clean boundary (others may be as weak) by 13 Å of vacuum, with a dipole correction, and relaxed. The change in the work of separation is the guest's energy on the faces less that in its lowest form at the boundary (Rice and Wang's measure), so a positive one strengthens it and a negative one embrittles it. This is ideal brittle parting, with no plasticity, and it matters only as far as the guest gathers there. r²SCAN relaxed 1 of the potential's forms on the faces.", "lab_check": "This sort passed its lab check, of the sign of a guest's effect on cohesion in metals. Most of those measurements are loose, and the size of the change is unchecked.", "doubts": ["Some of these results are doubtful; see the notes after them."], "with_the_guest_in_its_lowest_form_on_or_just_under_either_face": {"form": "added, 0.3 Å beyond the outermost plane of a face", "r²SCAN": {"guest_to_neighbours_A": {"Ru": [2.07, 2.08, 2.09, 2.11]}, "largest_move_of_the_host_A": 0.09, "guest_Bader_charge_e": -0.1, "change_in_work_function_eV": 0.07, "segregation_energy_eV": -1.97}, "change_in_work_of_separation_eV_per_guest": {"r²SCAN": -0.45, "PBEsol": -0.37, "RPBE": -0.29}, "at_this_coverage": {"r²SCAN": {"J_m2": -0.08, "percent_of_the_clean_work": -1.3}}, "agreement": "The methods agree on the sign. In r²SCAN, PBEsol and RPBE it lowers the work of separation of the boundary. They span 0.16 eV, or 36% of the largest."}, "with_the_guest_left_where_that_cut_finds_it": "the same form", "notes_on_the_results": {"doubts": ["In r²SCAN, on the faces, the cell without the guest is magnetic, which may be an artefact."]}}, "structure": {"about": "The lowest form at the boundary, relaxed in r²SCAN, in Å, from the guest outwards. The boundary is normal to z.", "cell": [[9.367, 5.048, 0.0], [0.0, 10.095, 0.0], [0.0, 0.0, 25.381]], "atoms": "B 0.00 0.00 0.00; Ru -1.14 1.74 0.00; Ru -1.92 -0.87 0.00; Ru 1.33 0.99 -1.31; Ru 1.33 0.99 1.31; Ru 0.49 -1.61 1.30; Ru 0.49 -1.61 -1.30; Ru -1.07 0.28 -2.35; Ru -1.07 0.28 2.35; Ru 2.82 -0.83 0.00; Ru -1.06 -3.36 0.00; Ru 0.48 3.51 -1.25; Ru 0.48 3.51 1.25; Ru -1.88 -2.27 -2.34; Ru -1.88 -2.27 2.34; Ru -3.41 0.98 1.26; Ru -3.42 0.98 -1.26; Ru 1.27 -0.46 -3.53; Ru 1.27 -0.46 3.53; Ru 3.62 1.70 0.00; Ru -1.88 2.79 -2.33; Ru -1.88 2.79 2.34; Ru 0.49 2.07 -3.52; Ru 0.48 2.07 3.52; Ru 2.81 -2.27 -2.33; Ru 2.81 -2.27 2.33; Ru 3.63 0.27 -2.33; Ru 3.63 0.27 2.33; Ru 1.29 -4.09 1.25; Ru 1.29 -4.09 -1.25; Ru 2.83 2.82 -2.34; Ru 2.83 2.82 2.35; Ru 0.49 -2.99 -3.53; Ru 0.49 -2.99 3.53; Ru -4.22 -1.55 1.26; Ru -4.22 -1.55 -1.26; Ru -1.08 -1.18 -4.63; Ru -1.07 -1.18 4.63; Ru -3.41 -0.46 -3.51; Ru -3.41 -0.46 3.51; Ru 2.82 4.22 0.00; Ru -1.85 1.35 -4.63; Ru -1.85 1.35 4.63; Ru -1.06 -4.79 -2.33; Ru -1.06 -4.79 2.33; Ru -3.41 -4.07 1.25; Ru -3.41 -4.07 -1.25; Ru 2.83 1.35 -4.63; Ru 2.83 1.35 4.63; Ru 0.49 0.61 -5.79; Ru 0.49 0.61 5.80; Ru -4.20 2.07 -3.51; Ru -4.20 2.07 3.52; Ru 1.27 4.59 -3.52; Ru 1.27 4.59 3.52; Ru 3.61 -1.18 -4.63; Ru 3.61 -1.18 4.63; Ru -1.88 -5.84 0.00; Ru -1.08 3.87 -4.64; Ru -1.08 3.87 4.64; Ru -1.85 -3.70 -4.63; Ru -1.85 -3.70 4.63; Ru -4.20 -2.98 -3.51; Ru -4.20 -2.98 3.52; Ru 1.27 -1.92 -5.80; Ru 1.27 -1.92 5.80; Ru 1.27 3.13 -5.79; Ru 1.27 3.13 5.80; Ru 3.62 5.32 -2.33; Ru 3.63 5.32 2.33; Ru -3.41 -1.92 -5.79; Ru -3.41 -1.92 5.79; Ru 3.61 3.87 -4.64; Ru 3.61 3.87 4.64; Ru -1.85 -0.10 -6.91; Ru -1.85 -0.10 6.91; Ru -4.19 0.61 -5.79; Ru -4.20 0.61 5.79; Ru 0.49 -4.44 -5.79; Ru 0.49 -4.44 5.80; Ru -3.41 -5.51 -3.52; Ru -3.41 -5.51 3.52; Ru -1.07 2.42 -6.91; Ru -1.07 2.42 6.91; Ru -3.41 3.13 -5.79; Ru -3.41 3.13 5.79; Ru 2.83 -0.10 -6.91; Ru 2.83 -0.10 6.91; Ru -1.07 -2.63 -6.92; Ru -1.07 -2.63 6.92; Ru 3.63 6.75 0.00; Ru -4.22 -6.59 -1.25; Ru -4.22 -6.59 1.25; Ru 0.49 -0.84 -8.07; Ru 0.49 -0.84 8.07; Ru 3.61 2.42 -6.91; Ru 3.61 2.42 6.91; Ru 3.61 -2.63 -6.91; Ru 3.61 -2.63 6.91; Ru 1.27 1.68 -8.07; Ru 1.27 1.68 8.08; Ru 2.83 6.39 -4.63; Ru 2.83 6.40 4.63; Ru -4.20 -4.44 -5.79; Ru -4.20 -4.44 5.79; Ru -1.86 -5.15 -6.91; Ru -1.85 -5.15 6.92; Ru 1.27 -3.37 -8.07; Ru 1.27 -3.37 8.08; Ru -3.41 1.68 -8.07; Ru -3.41 1.68 8.07; Ru 2.83 4.95 -6.91; Ru 2.83 4.94 6.92; Ru 0.49 4.21 -8.07; Ru 0.49 4.21 8.08; Ru -4.19 -0.84 -8.07; Ru -4.20 -0.84 8.07; Ru -1.07 0.96 -9.19; Ru -1.07 0.96 9.19; Ru -3.42 -3.37 -8.07; Ru -3.41 -3.37 8.07; Ru -1.86 -1.56 -9.19; Ru -1.86 -1.56 9.19; Ru 2.82 -1.56 -9.19; Ru 2.83 -1.56 9.19; Ru 3.61 0.96 -9.19; Ru 3.62 0.96 9.19; Ru -1.86 3.49 -9.19; Ru -1.86 3.49 9.19; Ru -1.07 -4.08 9.19; Ru -1.07 -4.09 -9.19; Ru 2.83 3.49 -9.19; Ru 2.83 3.49 9.19; Ru 1.29 0.24 10.37; Ru 1.29 0.24 -10.37; Ru 0.47 -2.29 -10.37; Ru 0.47 -2.28 10.37; Ru 0.47 2.76 -10.37; Ru 0.47 2.76 10.37; Ru -4.19 -5.89 -8.07; Ru -4.20 -5.89 8.07; Ru -3.40 0.24 10.37; Ru -3.40 0.24 -10.37; Ru -4.21 -2.29 -10.37; Ru -4.21 -2.28 10.37; Ru -1.06 -0.47 -11.44; Ru -1.06 -0.47 11.44; Ru -4.21 2.76 -10.37; Ru -4.21 2.76 10.37; Ru 3.61 6.01 -9.19; Ru 3.62 6.01 9.19; Ru 1.29 5.29 -10.37; Ru 1.29 5.29 10.37; Ru -1.87 2.05 -11.44; Ru -1.87 2.05 11.44; Ru -3.40 -4.81 10.37; Ru -3.40 -4.81 -10.37; Ru 2.82 2.05 -11.44; Ru 2.82 2.05 11.44; Ru -1.87 -2.99 -11.44; Ru -1.87 -2.99 11.44; Ru 3.62 -0.47 -11.44; Ru 3.62 -0.47 11.44; Ru 2.82 -2.99 -11.44; Ru 2.82 -2.99 11.44; Ru -1.06 -5.52 -11.44; Ru -1.06 -5.52 11.44; Ru 0.47 1.32 -12.69; Ru 1.29 -1.20 -12.69; Ru 3.62 4.58 -11.44; Ru 3.62 4.58 11.44; Ru -3.40 -1.20 -12.69; Ru 0.47 -3.73 -12.69; Ru 1.29 3.85 -12.69; Ru -4.21 1.32 -12.69; Ru -4.21 -3.73 -12.69; Ru -3.40 -6.25 -12.69"}, "run_times": ["relaxations with the learned potential PET-MAD, which propose the guest's sites, 3 runs (96 to 176 atoms): 93 to 460 s each on 16 vCPUs (AMD EPYC).", "r²SCAN relaxation in our DFT code, 4 runs (96 to 176 atoms): 79 to 292 s each on 8 vCPUs (AMD EPYC).", "r²SCAN single point, with a search for lower electronic states, in our DFT code, 3 runs (96 to 97 atoms): 659 to 976 s each on 8 vCPUs (AMD EPYC).", "PBEsol stresses of the perfect crystal, for its lattice, in our DFT code (2 atoms): 13 s on 16 vCPUs (AMD EPYC).", "PBEsol single point, with a search for lower electronic states, in our DFT code, 2 runs (96 to 97 atoms): 295 to 452 s each on 8 vCPUs (AMD EPYC).", "RPBE stresses of the perfect crystal, for its lattice, in our DFT code (2 atoms): 13 s on 16 vCPUs (AMD EPYC).", "RPBE single point, with a search for lower electronic states, in our DFT code, 2 runs (96 to 97 atoms): 255 to 383 s each on 8 vCPUs (AMD EPYC).", "r²SCAN relaxation in our DFT code, 3 runs (176 to 177 atoms): 235 to 565 s each on 16 vCPUs (AMD EPYC, Intel Xeon).", "r²SCAN relaxation in our DFT code, 4 runs (176 to 177 atoms): 10 to 191 s each on one H200.", "r²SCAN single point, with a search for lower electronic states, in our DFT code, 6 runs (176 to 177 atoms): 58 to 324 s each on one H200.", "PBEsol single point, with a search for lower electronic states, in our DFT code, 4 runs (176 to 177 atoms): 25 to 35 s each on one H200.", "RPBE single point, with a search for lower electronic states, in our DFT code, 4 runs (176 to 177 atoms): 28 to 42 s each on one H200.", "r²SCAN relaxation in our DFT code, in which at least one calculation stopped for want of memory: 288 s on 16 vCPUs (AMD EPYC)."]}